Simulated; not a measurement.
{"property": "cleavage with guests", "host": "Al2O3", "host_structure": "corundum-type", "plane": "(0 1 -1 2)", "guest": "Ca on Al sites", "coverage": "2.05 per nm², which is 1 in 2 of the plane's own cells", "series": ["The cleavage of corundum-type Al2O3 on (0 1 -1 2), with guests on Al sites, 1 in 2 cells", "The cleavage of corundum-type Al2O3 on (0 1 -1 2), with Ca on Al sites"], "definition": "The guests lie in an ordered sheet at the cut. The work of separation is the energy to part the crystal at a cut, per unit area, and so is the sum of the two new faces' energies. The rigid one moves the two sides apart with no atom relaxed, and the traction is its slope with the opening. The relaxed work's change for each guest is the guest's energy on the new face less that in the crystal, which is the segregation energy in Rice and Wang's theory of embrittlement. A negative one weakens the crystal. The number of guests is fixed, as in a fast fracture, and every cell is neutral. The relaxed work takes them from their lowest form in the crystal to their lowest on a face, and the rigid one parts the crystal as it has relaxed around them. The rigid values are those of one cut. The cut one layer further along, or one that leaves the guests on the other half, can be weaker. Other defects of the same atoms in the crystal, such as an interstitial guest beside a vacancy, weren't searched, and may be lower. The z axis is the plane's normal, so a slab's upper face is (0 1 -1 2).", "method": "r²SCAN in VASP 6.6.1 (a patched build), on 60 sites that are 10.4 Å thick, in a cell of 6.99 × 6.99 Å at 94°, with about 12.5 Å of vacuum once they're apart. The learned potential PET-MAD ranked the plane's cuts, of which r²SCAN's lowest was taken, and searched the clean faces for a reconstruction in this cell. It then relaxed the guest from the faces' outermost Al sites, and from each sort of Al site in the crystal, in 50 relaxations. r²SCAN relaxed the lowest forms, and every value and structure here is DFT's. In the crystal the plane's lattice and the cell's lean were held, and its height relaxed on the coarser mesh, so the traction at no opening isn't quite zero. Moments were tried with the guest in the crystal and on a face. Proposed forms in which a layer peels off were left out, since in a metastable crystal they begin another phase. So were clean faces on which the search's heat or hard shakes had put an atom on another element's site, or sunk one metal below another, which takes diffusion. The slab's middle, with 20 of its atoms, was held as in the crystal. The rest was relaxed on 4 k-points, and the energy is on 15 k-points, with Gaussian smearing of 0.07 eV and, where its faces differ, a dipole correction. A relaxation had that only if the slab has a gap and its two vacuum levels differ by over 1 eV. The closed cell has the same points in the plane, and its cut was opened by lengthening its third vector, with fewer points along that as it opens. All values are from plane waves to 600 eV and the PAW datasets Al, O_GW_new and Ca_sv_GW. Stresses were corrected for the basis's Pulay stress. Moments, parallel on each face, were tried on the atoms that lose bonds, in the rigid cut and in any low slab with a gap under 0.6 eV. A magnetic state is given if it's over 4 meV lower, so where moments are just setting in, a traction can be too high by a few per cent of the peak. PBEsol and r²SCAN+rVV10 repeated the key energies, and the traction at r²SCAN's peak, as single points on its structures, strained to their own lattices, but for r²SCAN+rVV10, which is on r²SCAN's. HSE06 repeated the relaxed work on the unstrained structures and 8 k-points, with r²SCAN's change to the finer mesh added. The other functionals had the starting moments of r²SCAN's magnetic states, and tried no others. Bader's charges are from critic2. Neighbours are listed out to 2.26 Å, or to 1.22 times the nearest one's distance if that is more, and gaps are those on the k-mesh. There is no spin–orbit coupling, zero-point motion or temperature.", "known_errors": "Values of this sort haven't been checked against measurements. In a few tests, a finer k-mesh, a thicker slab or single points in a second code, our DFT code, moved a guest's change in the relaxed work by about 0.01 eV, or under 1% of its cell's work. A harder search of 9 random cases moved none by over 0.01 eV. Those forms are included, but a face, or a guest on a site, may have a lower one too. The changes in the rigid work and the traction depend far more on the guest's form, and on how it lies to the cut: with N in AlN, two equally low forms give the first as 0.0 and −1.0 eV. ", "doubts": ["Some of these results are doubtful; see the notes after them."], "change_in_the_relaxed_work_eV_per_guest": {"r2SCAN": -3.11, "PBEsol": -2.77, "r2SCAN+rVV10": -3.14, "HSE06": -3.06}, "agreement_on_that_change": "The methods agree on the sign. They span 0.37 eV, or 12% of their mean size.", "change_in_the_relaxed_work_percent": {"r2SCAN": -26.0, "PBEsol": -24.6, "r2SCAN+rVV10": -23.4, "HSE06": -27.6}, "change_in_the_rigid_work_eV_per_guest": {"r2SCAN": -1.23, "PBEsol": -1.2, "r2SCAN+rVV10": -1.26}, "change_in_the_peak_traction_percent": {"r2SCAN": -8.4, "PBEsol": -8.5, "r2SCAN+rVV10": -8.2}, "agreement_on_the_traction's_change": "The methods agree on the sign. They span 0.3 percentage points, or 4% of their mean size.", "relaxed_work_of_separation_J_per_m2": {"with_guests": {"r2SCAN": 2.91, "PBEsol": 2.77, "r2SCAN+rVV10": 3.37, "HSE06": 2.63}, "clean": {"r2SCAN": 3.94, "PBEsol": 3.68, "r2SCAN+rVV10": 4.4, "HSE06": 3.64}}, "peak_traction_GPa": {"with_guests": {"r2SCAN": 39.5, "PBEsol": 36.8, "r2SCAN+rVV10": 40.8}, "clean": {"r2SCAN": 43.1, "PBEsol": 40.2, "r2SCAN+rVV10": 44.4}}, "cut": {"bonds_broken_in_the_cell": "8 Al–O of 1.86 Å", "outermost_atoms": "4 O on both faces", "gap_between_its_atomic_planes_ang": 1.35}, "perfect_crystal_r2SCAN": {"space_group": "R-3c (167)", "conventional_cell_to_which_the_indices_refer": {"a_ang": 4.755, "c_ang": 12.986, "gamma": 120.0}, "gap_eV": 7.19, "atoms": [{"element": "O", "neighbours_ang": "2 Al at 1.855, 2 Al at 1.967", "bader_charge_e": -1.68}, {"element": "Al", "neighbours_ang": "3 O at 1.855, 3 O at 1.967", "bader_charge_e": 2.52}]}, "guest_in_the_crystal_r2SCAN": {"distance_from_the_cut's_middle_ang": 0.95, "neighbours_ang": "2 O at 2.082, 1 O at 2.125, 1 O at 2.292, 2 O at 2.320", "bader_charge_e": 1.52, "moment_muB": 0.01, "expansion_along_the_normal_ang": 0.18, "gap_eV": 0.39, "starts_on_the_coarser_mesh": [{"start": "one of the search's", "energy_eV": 0.13, "distance_from_the_cut's_middle_ang": 0.93, "neighbours_ang": "3 O at 2.084, 2 O at 2.276, 1 O at 2.310"}, {"start": "a trial of moments on every atom", "ended": "as the one given"}, {"start": "a shake of the best", "energy_eV": 0.0}], "structure": {"cell_ang": [[4.755, -5.126, 0.0], [4.755, 5.126, 0.0], [-2.378, -1.492, 10.611]], "atoms_ang": ["O -1.621 6.351 0.731", "O -0.684 3.753 0.713", "Al 2.428 -0.580 1.077", "Al 0.015 7.112 1.066", "O 0.938 5.644 1.785", "O 1.443 3.068 1.804", "Al 2.415 1.644 2.505", "Al -0.022 9.317 2.539", "O 3.096 5.012 2.907", "O 4.053 2.370 2.935", "O 0.741 4.117 4.215", "O 1.656 1.547 4.207", "Al 4.770 -2.818 4.572", "Al 2.391 4.904 4.593", "O 3.298 3.453 5.306", "O 3.840 0.870 5.275", "Al 4.773 -0.571 5.949", "Al 2.368 7.149 5.990", "O 5.488 2.791 6.379", "O 6.389 0.245 6.341", "O 3.165 1.880 7.669", "O 3.961 -0.709 7.635", "Al 7.102 -4.877 8.149", "Al 4.764 2.711 8.106", "O 5.678 1.298 8.858", "O 5.918 -1.081 8.571", "Al 4.793 4.927 9.590", "O 7.831 0.507 9.913", "O 9.081 -1.940 9.947", "O 3.156 6.282 0.680", "O 3.925 3.685 0.951", "Al 7.097 -0.608 1.099", "Al 4.784 7.101 1.067", "O 5.681 5.625 1.756", "O 6.237 3.074 1.759", "Al 7.136 1.640 2.527", "Al 4.762 9.321 2.514", "O 7.868 4.961 2.856", "O 8.786 2.407 2.863", "O 5.486 4.127 4.230", "O 6.411 1.580 4.232", "Al 9.512 -2.794 4.603", "Al 7.128 4.904 4.576", "O 8.059 3.449 5.282", "O 8.594 0.887 5.318", "Al 9.509 -0.566 6.042", "Al 7.153 7.118 6.013", "O 10.238 2.762 6.347", "O 11.164 0.218 6.375", "O 7.830 1.918 7.723", "O 8.723 -0.677 7.752", "Al 11.871 -4.904 8.048", "Al 9.461 2.644 8.051", "O 10.338 1.207 8.754", "O 11.045 -1.278 8.779", "Al 11.870 -2.728 9.588", "Al 9.499 4.993 9.662", "O 12.621 0.498 9.945", "O 13.564 -2.025 9.928", "Ca 7.084 -2.461 9.690"]}}, "guest_on_a_face_r2SCAN": {"face": "upper", "height_over_the_host's_outermost_atom_ang": 0.32, "neighbours_ang": "1 O at 2.103, 1 O at 2.228, 1 O at 2.264, 1 O at 2.324", "bader_charge_e": 1.6, "moment_muB": 0.01, "slab_gap_eV": 0.32, "ionisation_energy_of_the_highest_filled_level_which_may_be_a_surface_state_eV": {"upper_face": 4.96, "lower_face": 6.56}, "moment_muB_per_cell": 1.0, "starts_on_the_coarser_mesh": [{"start": "one of the search's", "energy_eV": 0.22, "face": "upper", "height_over_the_host's_outermost_atom_ang": 0.33, "neighbours_ang": "1 O at 2.137, 1 O at 2.192, 1 O at 2.250, 1 O at 2.324"}, {"start": "a trial of moments", "ended": "as the one given"}, {"start": "a shake of the best", "energy_eV": 0.0}], "structure": {"cell_ang": [[4.755, -5.126, 0.0], [4.755, 5.126, 0.0], [0.0, 0.0, 21.6]], "atoms_ang": ["O -1.614 6.247 6.292", "O -0.764 3.684 6.293", "Al 2.515 -0.547 6.700", "Al -0.138 7.142 6.701", "O 0.930 5.665 7.220", "O 1.447 3.102 7.220", "Al 2.360 1.656 7.986", "Al 0.019 9.345 7.987", "O 3.111 4.961 8.424", "O 4.022 2.398 8.423", "O 0.728 4.131 9.728", "O 1.649 1.568 9.728", "Al 4.755 -2.787 10.085", "Al 2.378 4.902 10.085", "O 3.299 3.456 10.793", "O 3.834 0.893 10.793", "Al 4.755 -0.554 11.501", "Al 2.378 7.135 11.501", "O 5.484 2.780 11.858", "O 6.405 0.217 11.858", "O 3.108 1.886 13.202", "O 3.995 -0.632 13.151", "Al 7.109 -4.906 13.598", "Al 4.668 2.702 13.636", "O 5.679 1.304 14.345", "O 6.143 -1.218 14.304", "Al 4.629 4.906 14.874", "O 7.879 0.687 15.307", "O 8.930 -1.837 15.427", "O 3.141 6.247 6.294", "O 3.991 3.685 6.293", "Al 7.271 -0.547 6.701", "Al 4.618 7.141 6.701", "O 5.686 5.665 7.219", "O 6.203 3.102 7.219", "Al 7.115 1.656 7.987", "Al 4.772 9.345 7.985", "O 7.866 4.961 8.423", "O 8.778 2.398 8.424", "O 5.484 4.131 9.728", "O 6.405 1.568 9.728", "Al 9.511 -2.787 10.085", "Al 7.133 4.902 10.085", "O 8.054 3.456 10.793", "O 8.590 0.893 10.793", "Al 9.511 -0.554 11.501", "Al 7.133 7.135 11.501", "O 10.239 2.780 11.858", "O 11.160 0.217 11.858", "O 7.902 1.936 13.161", "O 8.751 -0.649 13.175", "Al 11.886 -4.991 13.569", "Al 9.590 2.664 13.563", "O 10.380 1.202 14.379", "O 11.018 -1.276 14.314", "Al 11.984 -2.759 14.826", "Al 9.478 4.911 14.756", "O 12.755 0.438 15.425", "O 13.491 -1.886 15.377", "Ca 7.025 -2.670 15.745"]}}, "clean_slab_r2SCAN": {"slab_gap_eV": 4.82, "ionisation_energy_of_the_highest_filled_level_which_may_be_a_surface_state_eV": 6.54, "largest_move_from_the_crystal's_sites_ang": 0.17}, "rigid_opening_with_guests_r2SCAN": {"columns": ["opening_ang", "energy_J_per_m2", "traction_GPa", "gap_eV", "largest_moment_muB"], "rows": ["0 | 0.0 | -0.01 | 0.39 | 0.42", "0.25 | 0.553 | 35.6 | 0.33 | 0.41", "0.4 | 1.126 | 39.5 | 0.3 | 0.4", "0.45 | 1.323 | 39.3 | 0.29 | 0.39", "0.65 | 2.071 | 34.9 | 0.23 | 0.38", "0.9 | 2.841 | 26.5 | 0.18 | 0.36", "1.4 | 3.796 | 13.0 | 0.13 | 0.33", "2.2 | 4.389 | 3.76 | 0.11 | 0.32", "apart | 4.62 | – | 0.11 | 0.31"]}, "rigid_opening_clean_r2SCAN": {"columns": ["opening_ang", "energy_J_per_m2", "traction_GPa", "gap_eV"], "rows": ["0 | 0.0 | -0.03 | 7.19", "0.25 | 0.601 | 38.8 | 6.73", "0.4 | 1.225 | 43.1 | 6.26", "0.45 | 1.44 | 42.9 | 6.1", "0.65 | 2.259 | 38.2 | 5.46", "0.9 | 3.101 | 29.1 | 4.77", "1.4 | 4.142 | 14.0 | 3.81", "2.2 | 4.78 | 4.02 | 3.18", "apart | 5.023 | – | 3.42"]}, "notes_on_the_results": {"doubts": ["The clean slab's relaxation reaches its held middle, whose bonds changed by up to 2.1% and whose forces reach 0.5 eV/Å. So a thicker slab may give a lower work."]}, "run_times": ["r²SCAN relaxation of the crystal, in VASP (10 atoms): 215 s on 32 vCPUs (Intel Xeon).", "a search of cuts and their faces on the learned potential PET-MAD (30 atoms): 221 s on 16 vCPUs (AMD EPYC).", "r²SCAN relaxation of a slab, in VASP (30 atoms): 1,059 s on 16 vCPUs (Intel Xeon).", "r²SCAN relaxation of a slab, from a shake, in VASP (30 atoms): 565 s on 16 vCPUs (AMD EPYC).", "a search of faces in a wider cell on the learned potential PET-MAD (60 atoms): 406 s on 16 vCPUs (Intel Xeon).", "r²SCAN relaxation of a slab, in VASP, 4 runs (60 atoms): 320 to 2,708 s each on 32 vCPUs (AMD EPYC, Intel Xeon).", "r²SCAN relaxation of a slab, from a shake, in VASP, 2 runs (60 atoms): 2,102 to 3,163 s each on 32 vCPUs (AMD EPYC).", "a search of a guest's sites on the learned potential PET-MAD (60 atoms): 338 s on 16 vCPUs (AMD EPYC).", "r²SCAN single point of the closed cell, in VASP, 5 runs (60 atoms): 110 to 2,407 s each on 32 vCPUs (AMD EPYC, Intel Xeon).", "r²SCAN single point of a slab, in VASP, 8 runs (60 atoms): 356 to 3,618 s each on 32 vCPUs (AMD EPYC, Intel Xeon).", "r²SCAN single point of a partly opened cut, in VASP, 18 runs (60 atoms): 324 to 3,284 s each on 32 vCPUs (AMD EPYC, Intel Xeon).", "PBEsol relaxation of the crystal, in VASP (10 atoms): 32 s on 32 vCPUs (AMD EPYC).", "PBEsol single point of the closed cell, in VASP, 2 runs (60 atoms): 325 to 1,272 s each on 32 vCPUs (AMD EPYC).", "PBEsol single point of a slab, in VASP, 4 runs (60 atoms): 357 to 1,405 s each on 32 vCPUs (AMD EPYC).", "PBEsol single point of a partly opened cut, in VASP, 2 runs (60 atoms): 355 to 820 s each on 32 vCPUs (AMD EPYC).", "r²SCAN+rVV10 single point of the closed cell, in VASP, 2 runs (60 atoms): 525 to 2,413 s each on 32 vCPUs (AMD EPYC, Intel Xeon).", "r²SCAN+rVV10 single point of a slab, in VASP, 4 runs (60 atoms): 544 to 2,828 s each on 32 vCPUs (AMD EPYC).", "r²SCAN+rVV10 single point of a partly opened cut, in VASP, 2 runs (60 atoms): 859 to 1,652 s each on 32 vCPUs (AMD EPYC).", "HSE06 single point of the closed cell, in VASP, 2 runs (60 atoms): 3,946 to 6,494 s each on 32 vCPUs (AMD EPYC).", "HSE06 single point of a slab, in VASP, 2 runs (60 atoms): 3,462 to 10,163 s each on 32 vCPUs (AMD EPYC).", "r²SCAN relaxation of the crystal with its guest, in VASP, 2 runs (60 atoms): 1,134 to 4,379 s each on 32 vCPUs (AMD EPYC, Intel Xeon).", "r²SCAN relaxation of the crystal with its guest, from a shake, in VASP (60 atoms): 3,969 s on 32 vCPUs (AMD EPYC)."]}